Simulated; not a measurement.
{"material": "Cmc2₁ Si₂N₂O(110) on Pnna GeAsSe(001)", "family": "junctions of semiconductors and insulators", "design": {"substrate": "GeAsSe", "film": "Si2N2O", "fit": 1}, "method": "One abrupt interface between two stoichiometric slabs in vacuum, at 0 K, with the film strained to the substrate. Indices are on the axes of each space group's standard setting. Each crystal was relaxed beforehand in r²SCAN+rVV10 in VASP. The learned potential PET-MAD ranked its faces and endings, and with D3 chose the arrangement, and but for magnetic metals and some other magnets set the film's thinning and inner displacements and each slab's far face, which DFT holds as they are. r²SCAN+rVV10 in our DFT code (PAW, 480 eV, dipole correction) relaxed up to 6 Å on each side of the interface, and the same atoms of each slab alone, for up to three pairs of endings. The values are those of the pair with the highest work of separation less the cost of its two cuts, which is the potential's less what the bare slabs gain in DFT. Band edges are those of the unstrained bulk crystals in HSE06, plus any spin–orbit shift from r²SCAN in VASP, lined up by the atoms' potentials in each slab's middle, and followed to the interface along any field there.", "check_against_measurements": {"summary": "The valence offsets were compared with published measurements on 103 pairs, whatever face was measured, and the conduction offsets on 40, many of them derived from measured gaps. They were 0.91 and 0.93 eV off (root mean square). Half of the valence offsets were within 0.38 eV, but 19 missed by over 1 eV, and the worst by 3.9 eV. Sorted afterwards, those with a face that is said to be made neutral by a partly filled plane, or with a warning of a field, did no better than predicting no change, and those with a gap of over 6 eV were about 1.2 eV off. The work and the dipole are unchecked. About a fifth of the library was added after this comparison: most of its magnets, ordered alloys and semimetals, every crystal of over 24 atoms, and those with Pr, Nd or a noble gas.", "properties": {"valence offset": {"bar": "missed, with a mean error in a change of 0.92 eV, against a bar of 0.35 and 1.76 for predicting no change", "least_change_taken_as_resolved": "0.95 eV"}, "conduction offset": {"bar": "missed, with a mean error in a change of 0.70 eV, against a bar of 0.35 and 1.42 for predicting no change", "least_change_taken_as_resolved": "0.95 eV"}}}, "warnings": ["Nothing tests how far the two crystals would react in time, or whether this interface could be grown. Other faces, endings or oxygen contents can give very different values."], "substrate": {"formula": "GeAsSe", "space_group": "Pnna", "lattice_lengths_A": [5.091, 10.189, 11.843], "face": "(001)", "cells_in_the_ending": 1, "outer_planes_before_relaxing": "As₂Se₂, Ge₃ at 1.6 Å, Ge at 1.8 Å", "on_the_relaxed_bare_face": "each element's outermost atom lies at a depth of 0.0 Å for Se, 0.3 Å for As and 1.5 Å for Ge", "hse06_gap_eV": 2.28, "r2scan_rvv10_gap_without_spin_orbit_coupling_eV": 1.83, "spin_orbit_coupling_included": true, "bare_ionisation_energy_eV": 6.04, "bare_electron_affinity_eV": 3.76}, "film": {"formula": "Si2N2O", "space_group": "Cmc2_1", "lattice_lengths_A": [8.874, 5.489, 4.849], "face": "(110)", "cells_in_the_ending": 1, "outer_planes_before_relaxing": "SiN, O at 0.6 Å, N at 1.2 Å, Si₂ at 1.6 Å", "on_the_relaxed_bare_face": "each element's outermost atom lies at a depth of 0.0 Å for N, 0.4 Å for Si and 0.5 Å for O", "note": "The lattice lengths are the unstrained crystal's, and the bare levels the strained film's.", "hse06_gap_eV": 6.65, "r2scan_rvv10_gap_without_spin_orbit_coupling_eV": 5.54, "spin_orbit_coupling_included": false, "bare_ionisation_energy_eV": 7.84, "bare_electron_affinity_eV": 1.19}, "fit": "2 cells of Si₂N₂O(110) on 1 of GeAsSe(001), with [001] along [100], in 51.9 Å² and 128 atoms; the film is strained by +5.0% and −2.4% in the plane and +0.0% along its normal", "values": {"valence_offset_eV": -0.36, "conduction_offset_eV": 4.01, "work_of_separation_J_per_m2": 0.71, "shortest_distance_across_A": 2.47, "interface_dipole_eV": 1.44, "alignment": "straddling (type I), with the lower conduction edge in GeAsSe and the higher valence edge in GeAsSe"}, "standard_errors": {}, "definitions": {"valence_offset_eV": "The film's valence edge less the substrate's.", "conduction_offset_eV": "The film's conduction edge less the substrate's.", "work_of_separation_J_per_m2": "The energy to part the interface into two relaxed slabs, with the film still strained.", "shortest_distance_across_A": "The shortest distance between an atom of the substrate and one of the film.", "interface_dipole_eV": "How far joining raises the film's levels against the substrate's, from where a common vacuum level puts them."}, "search": ["the learned potential PET-MAD, with D3's dispersion, relaxed 32 placings, and has a work of separation of 0.74 J/m² for this one", "GeAsSe ends, before relaxing and in one cell of its face, in As₂Se₂, Ge₃ at 1.6 Å, Ge at 1.8 Å", "Si₂N₂O ends, before relaxing and in one cell of its face, in SiN, O at 0.6 Å, N at 1.2 Å, Si₂ at 1.6 Å"], "other_endings": [], "bonding": "shortest distance across 2.47 Å (Si–As, the film's atom first); contacts within 1.17 times their covalent radii and 0.7 Å of both atoms' shortest: Si–As 1.9 per nm² at 2.47 Å, Si–Se 1.9 per nm² at 2.49 Å", "structure": {"cell_A": [[5.091, 0.0, 0.0], [0.0, 10.189, 0.0], [0.0, 0.0, 53.76]], "symbols": "Se Se As As Ge Ge Ge Ge As As Se Se Se Se As As Ge Ge Ge Ge As As Se Se Se Se As As Ge Ge Ge Ge As As Se Se Se Se As As Ge Ge Ge Ge As As Se Se N Si O N Si Si N O Si N N Si O N Si Si N O Si N N Si O N Si Si N O Si N N Si O N Si Si N O Si N N Si O N Si Si N O Si N N Si O N Si Si N O Si N N Si O N Si Si N O Si N N Si O N Si Si N O Si N", "substrate_atoms": 48, "positions_from_the_learned_potential_A": [[4.74, 1.58, 6.86], [2.9, 8.61, 6.85], [0.4, 5.96, 7.13], [2.15, 4.23, 7.13], [3.82, 10.19, 8.34], [1.52, 7.64, 8.53], [1.03, 2.56, 8.53], [3.82, 5.1, 8.74], [0.41, 9.31, 9.94], [2.15, 0.88, 9.93], [4.72, 3.49, 10.21], [2.92, 6.7, 10.21], [0.36, 6.69, 12.83], [2.18, 3.5, 12.83], [4.69, 0.87, 13.07], [2.95, 9.32, 13.07], [1.27, 5.09, 14.32], [3.6, 2.55, 14.5], [4.04, 7.64, 14.5], [1.27, 0.0, 14.67], [4.69, 4.22, 15.92], [2.95, 5.97, 15.92], [0.36, 8.6, 16.16], [2.18, 1.59, 16.16], [4.73, 1.59, 18.76], [2.91, 8.6, 18.76], [0.4, 5.97, 18.99], [2.15, 4.22, 18.99], [3.82, 0.0, 20.24], [1.5, 7.64, 20.42], [1.05, 2.55, 20.42], [3.82, 5.09, 20.59], [0.4, 9.32, 21.84], [2.15, 0.87, 21.84], [4.73, 3.5, 22.08], [2.91, 6.69, 22.08], [0.34, 6.67, 24.74], [2.22, 3.53, 24.7], [4.65, 0.86, 24.96], [2.91, 9.29, 24.94], [1.36, 5.12, 26.2], [3.51, 2.48, 26.4], [3.96, 7.61, 26.38], [1.27, 0.05, 26.52], [4.69, 4.22, 27.63], [2.93, 5.96, 27.91], [0.54, 8.43, 27.92], [2.09, 1.61, 28.06], [0.38, 2.67, 46.91], [1.9, 2.34, 46.52], [2.47, 0.85, 46.42], [2.94, 3.45, 45.83], [4.67, 3.23, 45.56], [2.1, 9.94, 45.25], [0.38, 4.68, 44.96], [4.77, 2.18, 44.3], [4.63, 0.63, 43.85], [2.92, 0.23, 43.79], [0.38, 0.47, 42.33], [2.09, 0.11, 42.27], [2.3, 3.7, 41.72], [2.93, 1.17, 41.19], [4.64, 0.94, 40.88], [2.09, 2.56, 40.58], [0.38, 2.34, 40.28], [4.85, 9.99, 39.75], [4.64, 3.4, 39.19], [2.92, 3.03, 39.13], [0.37, 3.29, 37.67], [2.09, 2.93, 37.61], [2.3, 1.42, 37.05], [2.93, 3.99, 36.52], [4.64, 3.76, 36.22], [2.09, 0.29, 35.91], [0.38, 0.06, 35.61], [4.85, 2.62, 35.08], [4.64, 1.12, 34.51], [2.92, 0.75, 34.46], [0.37, 1.01, 32.99], [2.09, 0.61, 32.93], [2.2, 4.15, 32.51], [2.93, 1.66, 31.83], [4.64, 1.47, 31.52], [2.11, 3.1, 31.25], [0.39, 2.85, 30.92], [4.94, 0.36, 30.34], [4.52, 3.96, 30.05], [2.92, 3.66, 29.91], [0.38, 7.77, 46.91], [1.9, 7.43, 46.52], [2.47, 5.95, 46.42], [2.94, 8.55, 45.83], [4.67, 8.32, 45.56], [2.1, 4.85, 45.25], [0.38, 9.78, 44.96], [4.77, 7.27, 44.3], [4.63, 5.72, 43.85], [2.92, 5.32, 43.79], [0.38, 5.57, 42.33], [2.09, 5.21, 42.27], [2.3, 8.79, 41.72], [2.93, 6.27, 41.19], [4.64, 6.04, 40.88], [2.09, 7.66, 40.58], [0.38, 7.43, 40.28], [4.85, 4.9, 39.75], [4.64, 8.49, 39.19], [2.92, 8.12, 39.13], [0.37, 8.39, 37.67], [2.09, 8.02, 37.61], [2.3, 6.52, 37.05], [2.93, 9.09, 36.52], [4.64, 8.86, 36.22], [2.09, 5.38, 35.91], [0.38, 5.16, 35.61], [4.85, 7.72, 35.08], [4.63, 6.21, 34.53], [2.92, 5.84, 34.47], [0.37, 6.11, 33.02], [2.08, 5.7, 32.95], [2.26, 9.26, 32.47], [2.93, 6.74, 31.86], [4.65, 6.58, 31.57], [2.13, 8.18, 31.23], [0.39, 7.98, 30.99], [4.99, 5.47, 30.42], [4.51, 9.02, 30.03], [2.93, 8.66, 29.86]], "relaxed_positions_A": [[4.74, 1.58, 6.86], [2.9, 8.61, 6.85], [0.4, 5.96, 7.13], [2.15, 4.23, 7.13], [3.82, 10.19, 8.34], [1.52, 7.64, 8.53], [1.03, 2.56, 8.53], [3.82, 5.1, 8.74], [0.41, 9.31, 9.94], [2.15, 0.88, 9.93], [4.72, 3.49, 10.21], [2.92, 6.7, 10.21], [0.36, 6.69, 12.83], [2.18, 3.5, 12.83], [4.69, 0.87, 13.07], [2.95, 9.32, 13.07], [1.27, 5.09, 14.32], [3.6, 2.55, 14.5], [4.04, 7.64, 14.5], [1.27, 0.0, 14.67], [4.69, 4.22, 15.92], [2.95, 5.97, 15.92], [0.36, 8.6, 16.16], [2.18, 1.59, 16.16], [4.73, 1.59, 18.76], [2.91, 8.6, 18.76], [0.4, 5.97, 18.99], [2.15, 4.22, 18.99], [3.82, 0.0, 20.24], [1.5, 7.64, 20.42], [1.05, 2.55, 20.42], [3.82, 5.09, 20.59], [0.4, 9.32, 21.84], [2.15, 0.87, 21.84], [4.73, 3.5, 22.08], [2.91, 6.69, 22.08], [0.34, 6.69, 24.72], [2.22, 3.51, 24.69], [4.67, 0.86, 24.97], [2.94, 9.3, 24.94], [1.38, 5.14, 26.16], [3.53, 2.49, 26.4], [3.98, 7.62, 26.39], [1.31, 0.06, 26.53], [4.7, 4.24, 27.62], [2.94, 5.96, 27.9], [0.56, 8.44, 27.92], [2.13, 1.63, 28.09], [0.37, 2.67, 46.91], [1.89, 2.33, 46.52], [2.46, 0.85, 46.42], [2.93, 3.44, 45.83], [4.66, 3.22, 45.56], [2.09, 9.94, 45.25], [0.37, 4.68, 44.96], [4.76, 2.17, 44.3], [4.63, 0.62, 43.85], [2.91, 0.22, 43.79], [0.37, 0.47, 42.34], [2.08, 0.1, 42.27], [2.29, 3.69, 41.72], [2.92, 1.16, 41.19], [4.63, 0.94, 40.89], [2.08, 2.56, 40.58], [0.37, 2.33, 40.28], [4.84, 9.99, 39.75], [4.63, 3.39, 39.19], [2.91, 3.02, 39.13], [0.36, 3.28, 37.67], [2.08, 2.92, 37.61], [2.29, 1.42, 37.05], [2.92, 3.98, 36.52], [4.63, 3.76, 36.22], [2.08, 0.28, 35.92], [0.37, 0.05, 35.62], [4.84, 2.62, 35.08], [4.63, 1.11, 34.52], [2.91, 0.74, 34.45], [0.36, 1.0, 32.99], [2.08, 0.6, 32.93], [2.19, 4.15, 32.5], [2.92, 1.65, 31.82], [4.63, 1.46, 31.52], [2.1, 3.1, 31.25], [0.38, 2.85, 30.91], [4.93, 0.36, 30.33], [4.51, 3.96, 30.07], [2.9, 3.66, 29.9], [0.37, 7.76, 46.91], [1.89, 7.42, 46.52], [2.46, 5.94, 46.42], [2.93, 8.54, 45.83], [4.66, 8.32, 45.56], [2.09, 4.84, 45.25], [0.37, 9.77, 44.96], [4.76, 7.26, 44.3], [4.63, 5.72, 43.85], [2.91, 5.31, 43.79], [0.37, 5.56, 42.34], [2.08, 5.2, 42.27], [2.29, 8.79, 41.72], [2.92, 6.26, 41.19], [4.63, 6.03, 40.89], [2.08, 7.65, 40.58], [0.37, 7.42, 40.28], [4.84, 4.89, 39.75], [4.63, 8.48, 39.19], [2.91, 8.12, 39.13], [0.36, 8.38, 37.67], [2.08, 8.02, 37.61], [2.29, 6.51, 37.05], [2.92, 9.08, 36.52], [4.63, 8.85, 36.22], [2.08, 5.38, 35.92], [0.37, 5.15, 35.62], [4.84, 7.71, 35.08], [4.62, 6.21, 34.54], [2.91, 5.84, 34.47], [0.36, 6.1, 33.02], [2.07, 5.7, 32.96], [2.25, 9.26, 32.45], [2.91, 6.73, 31.84], [4.64, 6.58, 31.58], [2.11, 8.18, 31.22], [0.37, 7.97, 30.98], [4.99, 5.47, 30.41], [4.49, 9.02, 30.05], [2.92, 8.65, 29.83]], "largest_force_eV_per_A": 0.033}, "run_times": ["structure search with the learned potential PET-MAD and D3 (128 atoms): 557 s on 16 vCPUs (AMD EPYC).", "r²SCAN+rVV10 potentials and edges of a bulk crystal in our DFT code, 2 runs (10 to 24 atoms): 12 to 32 s each on 16 vCPUs (AMD EPYC, Intel Xeon).", "HSE06 band edges of a bulk crystal in our DFT code (24 atoms): 33 s on 60 vCPUs (Intel Xeon).", "HSE06 band edges of a bulk crystal in our DFT code (10 atoms): 7 s on 16 vCPUs (AMD EPYC).", "r²SCAN+rVV10 relaxation of a slab in our DFT code, 3 runs (48 to 128 atoms): 33 to 334 s each on 16 vCPUs (AMD EPYC, Intel Xeon).", "r²SCAN+rVV10 single point of a slab in our DFT code, 3 runs (48 to 128 atoms): 25 to 70 s each on 16 vCPUs (AMD EPYC, Intel Xeon)."]}